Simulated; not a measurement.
{"formula": "Ra3MgTa2O9", "space_group": "P-3m1", "property": "Bader charges", "method": {"name": "r²SCAN, with Bader's analysis of the density", "program": "our DFT code", "known_error": "In our tests on over 100 crystals, our DFT code's and VASP's mean charges of an element differed by 0.01 e in the median, and by about 0.3 e at most, in perchlorates, where our DFT code's match a calculation with all the electrons."}, "notes": ["A Bader charge is not an oxidation state: in a salt it's usually smaller, and in an alloy it also counts how the atoms share the space.", "Our own script averages the atoms' charges, and gives any maximum of the density on a bond between two like atoms of a non-metal or metalloid to those atoms.", "The values leave out spin–orbit coupling.", "The remaining notes are on the crystal's structure and ground state.", "Nearly all the compounds of Ra from which the hull is built are copies of like elements' compounds, so a missing competing phase is likelier than usual.", "In a wide-gap oxide of Ti, V, Nb, Ta, Mo or W, the gap in r²SCAN is typically 0 to 15% below the measured edge of absorption, by our tests.", "With spin–orbit coupling a gap in r²SCAN is usually too narrow, so it needn't be nearer the real one than the gap without."], "values": {"mean_charges_e": {"Ra": 1.62, "Mg": 1.77, "Ta": 2.94, "O": -1.39}, "mean_basin_volumes_Å3": {"Ra": 23.7, "Mg": 5.0, "Ta": 9.1, "O": 13.3}}, "structure": {"cell": {"a": 5.863, "c": 7.201}, "sites": [["Ra", "1a", 0, 0, 0], ["Ra", "2d", "1/3", "2/3", 0.3357], ["Mg", "1b", 0, 0, 0.5], ["Ta", "2d", "1/3", "2/3", 0.8242], ["O", "3e", 0.5, 0, 0], ["O", "6i", 0.1738, 0.8262, 0.6774]], "relaxed_in": "r²SCAN", "starting_structure": "a guess, made by putting other elements into another crystal's structure, with its cell estimated from like compounds, by learned potentials and a fit to DFT's volumes"}, "ground_state": {"method": "r²SCAN", "program": "our DFT code", "energy_above_hull_meV_per_atom": 0, "magnetic_order": "none"}, "run_times": {"this_property": ["Our DFT code, r²SCAN single point with Bader charges (15 atoms, 240 k-points): 40 s on 4 vCPUs (Intel Xeon)."]}}